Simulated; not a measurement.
{"title": "Ga (adatom) + In (top layer) → Ga (top layer) + In (adatom), on InP(110)", "sort": "incorporation of an adatom", "process": "epitaxy on InP from the vapour, or its doping, pretreatment or contamination", "equation": "Ga (adatom) + In (top layer) → Ga (top layer) + In (adatom)", "surface": "InP(110): unreconstructed, and the face of cleavage rather than the usual one of growth. It is clean.", "series": [{"series": "incorporation of an adatom, as the dopant changes (its sublattice: cation sites; crystal: InP; face: (110); cover: none)", "what_changes": "the dopant", "here": "Ga"}, {"series": "incorporation of an adatom, as the crystal changes (dopant: Ga; its sublattice: cation sites; face: (110); cover: none)", "what_changes": "the crystal", "here": "InP"}], "method": {"slab": "The slab has 5 atomic layers, and was built at the bulk's r²SCAN+rVV10 lattice constants. Its lowest layer is held, as is the underside's ending of H. The top's reconstruction and cover were chosen, and weren't tested against others. For this record DFT relaxed all but the 24 held atoms of the slab's 73 (GaIn₃₀P₃₀H₁₂), in a periodic cell of 12.49 by 11.77 Å at 90° (1.47 nm²) that is 25 Å high. Any DFT that went into making the slab beforehand, as for its lattice constants, was done in our DFT code, another plane-wave PAW code.", "dft": "Plane-wave PAW DFT in VASP 6.6.1, with a cutoff of 500 eV, a 2×2 mesh of k-points shifted from Γ by 0.5 and 0.5 of a step, Gaussian smearing of 0.02 eV and a dipole correction. The PAW datasets are VASP's Ga_d, H_GW, In_d and P_h, whose projectors are applied in real space on slabs. Structures were converged on r²SCAN+rVV10's own forces, to 0.03 eV/Å unless a doubt says otherwise, by our optimiser, in which a learned potential only chooses the next point. Each energy is then a single point from a fresh start, with its total moment held at a whole number. Where a closed shell on a slab had orbitals that polarise easily, or a narrow gap, a start with opposed moments was tried too, and a triplet if that won, if the gap was narrow or, in r²SCAN+rVV10, if one atom had filled and empty levels close together. A molecule with a small gap was tried at other total moments. Other methods began from r²SCAN+rVV10's moments, and on a slab kept an open shell's total. The lowest state is given, and that search can miss a lower one. The values in HSE06-D3(BJ), rev-vdW-DF2 and RPBE are such single points on r²SCAN+rVV10's structures, and not those methods' own minima or saddles. RPBE has no dispersion term, so can put a state that dispersion binds, as it does a large adsorbed molecule, far too high. Short launches in RPBE start each run, seed its spins, and print the charges of r²SCAN+rVV10's orbitals, which they then hold still. Their energies and forces, of which VASP can warn, aren't used.", "search": "Where a state's sites or forms were searched, that was done with the potential PET-MAD (PET-MAD-S 1.6, learned from r²SCAN without spin), with D3(BJ) added. DFT relaxed the lowest few, and its lowest is given, passing over any that were seen to have split or swapped atoms. A lower form may exist."}, "known_errors": ["This sort of energy hasn't been checked against measurements. These checks, and any counts of repeated searches, are from calculations in our DFT code, another code. On our DFT code's structures for 81 cases, VASP's barriers and energies differed from that code's by a mean 0.016 eV in r²SCAN+rVV10 (1.4% of their mean size), by 0.009 eV or less in HSE06-D3(BJ) and RPBE (under 1%), and by 0.031 eV in rev-vdW-DF2 (3%). In the 38 quickest of 64 cases that were repeated whole, r²SCAN+rVV10's values differed by a median 0.013 eV (1%). But three of those searches ended with another path or site, and had values up to fourfold, or 1.5 eV, apart.", "In our DFT code, a finer k-mesh moved barriers and reaction energies by under 0.01 eV on average (under 1%), and by 0.17 eV at most.", "Energies are electronic ones, extrapolated to no smearing, with no zero-point, thermal or entropy terms and no spin–orbit coupling. They hold for this slab and coverage, and the slab's size wasn't varied for this case."], "values": [{"quantity": "incorporation energy", "definition": "The change in energy as an adatom of Ga and one In atom of the top layer swap roles, which is negative where that is favoured. Each adatom is in the lowest place that was found near the site, other than those in which it enters the lattice, which can be lower. No path between the two was calculated.", "eV": {"r²SCAN+rVV10": -0.63, "HSE06-D3(BJ)": -0.58, "rev-vdW-DF2": -0.58, "RPBE": -0.62}, "agreement": "The slab's 3 methods with dispersion agree on the sign, and span 0.05 eV, or 8% of r²SCAN+rVV10's value. RPBE, without dispersion, has the same sign as r²SCAN+rVV10."}], "notes": ["HSE06-D3(BJ)'s exact exchange is on VASP's coarser grid (PRECFOCK = Fast). "], "states": {"about": "All of these are r²SCAN+rVV10's, unless a key names another method. An atom's number is its place in the cell, and a bonded neighbour is any atom within about 1.3 times the sum of the covalent radii, which at a saddle can be a mere contact. An atom's moment is that within its Voronoi cell. A slab's gap and edges are those of the whole thin slab at its k-points, surface states and underside included, so they aren't the material's own. Those points omit Γ, so they can overstate even the slab's gap, and serve only to compare states. The dipole is the whole cell's, and is positive where its positive end is on top. Bader's charges are from VASP's smooth valence density, in basins that critic2 found, and in tests lay up to 0.23 e from those of our DFT code (about 6% of Si's, and 10% of H's). ", "each": [{"state": "Ga as an adatom", "formula": "GaIn₃₀P₃₀H₁₂", "forms_relaxed_by_dft": 4, "bonded_neighbours_Å": {"Ga73": "P12 2.81, P10 2.81, In7 2.92", "In8": "P4 2.49, P5 2.51, P20 2.53"}, "bader_charges_e": {"Ga73": 0.36, "In8": 0.83}, "moments_muB": {"cell": 1.0, "Ga73": 0.35, "In7": 0.24}, "gap_eV": {"r²SCAN+rVV10": 0.67, "HSE06-D3(BJ)": 0.88}, "band_edges_from_the_vacuum_eV": {"r²SCAN+rVV10": {"highest_filled": -4.43, "lowest_empty": -3.76}, "HSE06-D3(BJ)": {"highest_filled": -4.46, "lowest_empty": -3.58}}, "dipole_e_Å": 0.13, "positions_Å": "P4 2.05 4.21 16.02; P5 6.25 4.15 15.98; In7 0.01 5.76 15.74; In8 4.15 5.38 15.37; P10 2.00 10.00 15.91; P12 -1.98 10.00 15.91; P20 4.16 7.27 13.68; Ga73 0.00 8.37 17.05"}, {"state": "Ga in the top layer, and the In atom that it displaced as an adatom nearby", "formula": "GaIn₃₀P₃₀H₁₂", "forms_relaxed_by_dft": 4, "bonded_neighbours_Å": {"In73": "P4 2.96, P5 2.96, In2 3.09", "Ga8": "P20 2.30, P4 2.33, P5 2.33"}, "bader_charges_e": {"In73": 0.41, "Ga8": 0.79}, "moments_muB": {"cell": 1.0, "In73": 0.38, "In2": 0.26}, "gap_eV": {"r²SCAN+rVV10": 0.72, "HSE06-D3(BJ)": 0.93}, "band_edges_from_the_vacuum_eV": {"r²SCAN+rVV10": {"highest_filled": -4.4, "lowest_empty": -3.68}, "HSE06-D3(BJ)": {"highest_filled": -4.43, "lowest_empty": -3.5}}, "dipole_e_Å": 0.13, "positions_Å": "In2 4.16 -0.14 15.76; P4 2.29 4.27 15.80; P5 6.04 4.27 15.80; Ga8 4.17 5.48 15.12; P20 4.17 7.28 13.68; In73 4.16 2.54 17.30"}]}, "run_times": ["relaxations with the learned potential PET-MAD and D3(BJ), 2 runs (73 atoms): 86 to 114 s each on 8 vCPUs (AMD EPYC).", "r²SCAN+rVV10 relaxation in VASP, with the learned potential PET-MAD choosing the steps, 8 runs (73 atoms): 2,019 to 12,094 s each on 32 vCPUs (AMD EPYC, Intel Xeon).", "r²SCAN+rVV10 single point in VASP, after a rough start in RPBE, 8 runs (73 atoms): 832 to 1,406 s each on 32 vCPUs (AMD EPYC, Intel Xeon).", "rev-vdW-DF2 single point in VASP, after a rough start in RPBE, 2 runs (73 atoms): 444 to 546 s each on 32 vCPUs (AMD EPYC, Intel Xeon).", "RPBE single point in VASP, after a rough start in RPBE, 2 runs (73 atoms): 505 to 826 s each on 32 vCPUs (AMD EPYC).", "HSE06-D3(BJ) single point in VASP, after a rough start in RPBE, 2 runs (73 atoms): 5,720 to 5,835 s each on 32 vCPUs (AMD EPYC)."]}